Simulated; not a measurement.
{"property": "how strain changes a point defect's energies", "host": "bixbyite Sc2O3", "formula": "Sc2O3", "defect": "N on a site of O paired with N on a site of O", "symbol": "N_O–N_O", "method": "Plane-wave PAW DFT, in a supercell of 160 sites with one k-point away from Γ, Gaussian smearing of 0.01 eV and no symmetry, at 0 K and without vibrations, dispersion or spin–orbit coupling. Each charge starts from its own lowest site, structure and spin, which a search of many sites, rebonded shapes and random moves had found in r²SCAN and HSE06, without strain and with an older build. HSE06 relaxed the atoms to 0.005 eV/Å without strain, and to 0.01 at each strain of the series. DD-r²SCAN and r²SCAN each moved the atoms again, without strain. Each method has its own lattice and elastic constants, and its cutoff's middle is 510 eV in HSE06, 570 eV in DD-r²SCAN and 570 eV in r²SCAN. DD-r²SCAN is a dielectric-dependent global hybrid on r²SCAN, whose 23.5% of exact exchange is the inverse of r²SCAN's optical permittivity. Each relaxed cell was searched for lower electronic states, with an open shell's net spin held. A strained one starts from the unstrained structure and magnetic order, so another form may come lower under strain. Dipoles come from the stress less the perfect supercell's, averaged over the defect's own symmetry. Charged formation energies have Kumagai and Oba's correction, with r²SCAN's static permittivity and its slope in the strain. Their dipoles take the band edge's own slope, in place of the program's estimated offset.", "known_error": "Against measurements, and as a share of their mean size, HSE06 missed the volumes of 12 dopants in Si, Ge, GaAs and diamond by 20% on average, the pressure shifts of 16 levels in Si, Ge, GaAs and InP by 19%, and the traceless dipoles of 6 defects in Si and diamond by 26%, with every clear sign right. Most of those levels' shifts are largely the band's own. No other host was checked, and so no oxide or nitride.", "definitions": "Strain and stress are positive in tension. The conventional cell's a lies along x and its b in the plane of x and y, and tensors are listed as xx, yy, zz, yz, xz and xy. The elastic dipole is minus the formation energy's slope in the strain, with the atoms' chemical potentials fixed. The relaxation volume is that energy's slope in the pressure, where 1 Å³ is 6.24 meV/GPa. It's the crystal's change of volume at a fixed number of sites. An atom's listed neighbours are only its nearest, and may leave out bonds that are over about a tenth longer. A charged defect's values depend on where its electrons go, and have the Fermi level tied to the valence band's top unless they name the conduction band. Where a strain splits either edge, dipoles and slopes take its mean, while the series takes the highest valence state and the lowest conduction one. Under biaxial strain the crystal is a film on the named plane with a free face, and under uniaxial stress a bar along the named direction with free sides, both by linear elasticity. Slopes are for the printed orientation under each equivalent plane or direction. The series takes at each sign the one that lowers the energy most, as if the defect could turn. Each charge is oriented and turned by itself, so the difference of two charges' printed slopes needn't be a level's. The values hold only for the printed form and its copies under the host's symmetry. Any form on an unlike site or along an unlike bond wasn't strained, though it can lie close in energy and have slopes of the other sign.", "notes": ["By the search it can also take the charge -2 and +4, at which it wasn't strained.", "All the methods share a supercell and k-point that needn't have the host's symmetry. Where an unpaired electron has nearly equal orbitals to choose from, that can pick one or turn the dipole.", "At a biaxial strain of +2% in HSE06, the charge +3 may have changed its form, as an atom moved 0.31 Å."], "host_crystal": {"space_group": "Ia-3", "a_b_c_Å": {"HSE06": [9.825, 9.825, 9.825], "DD-r²SCAN": [9.799, 9.799, 9.799], "r²SCAN": [9.834, 9.834, 9.834]}, "volume_per_atom_Å3": {"HSE06": 11.85, "DD-r²SCAN": 11.76, "r²SCAN": 11.89}, "bulk_modulus_GPa": {"HSE06": 182, "DD-r²SCAN": 192, "r²SCAN": 182}, "elastic_constants_in_HSE06_GPa": {"C11": 292, "C12": 128, "C44": 95}, "band_gap_eV": {"HSE06": 5.71, "DD-r²SCAN": 6.73, "r²SCAN": 4.44}, "gap_under_pressure_meV_per_GPa": {"HSE06": 8.1, "DD-r²SCAN": 8.1, "r²SCAN": 8.3}, "dipole_to_add_per_unit_charge_for_the_conduction_band_in_HSE06_eV": [1.5, 1.5, 1.5, 0.0, 0.0, 0.0]}, "states": [{"charge": 3, "net_spin_μB": 1, "structure_in_HSE06": {"point_group_within_0.04_Å": "1", "in_words": "One N has 1 N at 1.17 Å and 1 Sc at 2.24 Å, and lies 0.84 Å from a site of O, which in the perfect crystal has 4 neighbours at a mean 2.12 Å. One N has 1 N at 1.17 Å and 1 Sc at 2.22 Å, and lies 0.94 Å from a site of O, which in the perfect crystal has 4 neighbours at a mean 2.12 Å. The host's other largest moves are Sc by 0.47 Å. The largest moments, in μB, are 0.37 on N and 0.36 on N.", "nearest_atoms_Å": ["N -0.49 -0.31 0.01", "N 0.49 0.31 -0.01", "Sc -0.13 0.21 -2.14"]}, "Bader_charges_and_volumes_in_HSE06": "N -0.41 e and 12.7 Å³; N -0.39 e and 12.6 Å³; the perfect host's O -1.43 e and 14.1 Å³; the perfect host's Sc +2.14 e and 8.4 Å³", "elastic_dipole_eV": {"HSE06": [12.4, 11.0, 17.7, -0.7, 0.4, -3.5], "DD-r²SCAN": [12.5, 11.0, 17.9, -0.7, 0.5, -3.6], "r²SCAN": [12.1, 10.6, 17.3, -0.9, 0.4, -3.6]}, "relaxation_volume_Å3": {"HSE06": 12.0, "DD-r²SCAN": 11.5, "r²SCAN": 11.7}, "relaxation_volume_with_the_Fermi_level_at_the_conduction_band_Å3": {"HSE06": 15.9, "DD-r²SCAN": 15.4, "r²SCAN": 15.7}, "slopes_of_the_formation_energy": {"meV_per_%_of_biaxial_strain": {"(0 0 1)": {"HSE06": -80, "DD-r²SCAN": -75, "r²SCAN": -71}, "(0 1 0)": {"HSE06": -205, "DD-r²SCAN": -206, "r²SCAN": -199}, "(1 0 0)": {"HSE06": -178, "DD-r²SCAN": -177, "r²SCAN": -170}}, "meV_per_%_of_strain_under_uniaxial_stress": {"[1 1 0]": {"HSE06": 12, "DD-r²SCAN": 15, "r²SCAN": 18}, "[1 -1 0], [1 0 -1]": {"HSE06": -73, "DD-r²SCAN": -73, "r²SCAN": -71}, "[1 0 1]": {"HSE06": -83, "DD-r²SCAN": -85, "r²SCAN": -81}, "[0 1 -1]": {"HSE06": -76, "DD-r²SCAN": -77, "r²SCAN": -76}, "[0 1 1]": {"HSE06": -59, "DD-r²SCAN": -59, "r²SCAN": -54}}}}, {"charge": 2, "net_spin_μB": 2, "structure_in_HSE06": {"point_group_within_0.04_Å": "2", "in_words": "One N has 1 N at 1.26 Å and 1 Sc at 2.18 Å, and lies 0.83 Å from a site of O, which in the perfect crystal has 4 neighbours at a mean 2.12 Å. A second has the same distances. The host's other largest moves are Sc by 0.33 Å. The largest moments, in μB, are 0.73 on N, 0.73 on N and 0.14 on Sc.", "nearest_atoms_Å": ["N -0.46 -0.42 0.00", "N 0.47 0.42 0.00", "Sc 0.00 0.00 -2.09"]}, "Bader_charges_and_volumes_in_HSE06": "N -0.74 e and 13.2 Å³; N -0.74 e and 13.2 Å³", "elastic_dipole_eV": {"HSE06": [5.2, 4.2, 13.1, 0.0, 0.0, -3.5], "DD-r²SCAN": [5.3, 4.2, 13.5, 0.0, 0.0, -3.6], "r²SCAN": [5.3, 4.2, 13.0, 0.0, 0.0, -3.6]}, "relaxation_volume_Å3": {"HSE06": 6.6, "DD-r²SCAN": 6.4, "r²SCAN": 6.6}, "relaxation_volume_with_the_Fermi_level_at_the_conduction_band_Å3": {"HSE06": 9.2, "DD-r²SCAN": 9.0, "r²SCAN": 9.2}, "slopes_of_the_formation_energy": {"meV_per_%_of_biaxial_strain": {"(0 0 1)": {"HSE06": 20, "DD-r²SCAN": 25, "r²SCAN": 22}, "(0 1 0)": {"HSE06": -147, "DD-r²SCAN": -150, "r²SCAN": -145}, "(1 0 0)": {"HSE06": -127, "DD-r²SCAN": -130, "r²SCAN": -125}}, "meV_per_%_of_strain_under_uniaxial_stress": {"[1 1 0]": {"HSE06": 51, "DD-r²SCAN": 55, "r²SCAN": 52}, "[1 -1 0]": {"HSE06": -35, "DD-r²SCAN": -35, "r²SCAN": -36}, "[1 0 -1], [1 0 1]": {"HSE06": -56, "DD-r²SCAN": -58, "r²SCAN": -55}, "[0 1 -1], [0 1 1]": {"HSE06": -48, "DD-r²SCAN": -50, "r²SCAN": -48}}}}, {"charge": 1, "net_spin_μB": 1, "structure_in_HSE06": {"point_group_within_0.04_Å": "2", "in_words": "One N has 1 N at 1.36 Å, 1 Sc at 2.09 Å and 2 Sc at 2.30 to 2.32 Å, and lies 0.77 Å from a site of O, which in the perfect crystal has 4 neighbours at a mean 2.12 Å. One N has 1 N at 1.36 Å, 1 Sc at 2.09 Å and 2 Sc at 2.31 to 2.32 Å, and lies 0.77 Å from a site of O, which in the perfect crystal has 4 neighbours at a mean 2.12 Å. The largest moments, in μB, are 0.38 on N and 0.38 on N.", "nearest_atoms_Å": ["N -0.51 -0.45 0.00", "N 0.51 0.45 0.00", "Sc 0.00 0.00 -1.98", "Sc 2.45 -0.06 1.14", "Sc -2.44 0.06 1.14", "Sc 0.29 2.46 1.16", "Sc -0.29 -2.46 1.16"]}, "Bader_charges_and_volumes_in_HSE06": "N -1.00 e and 13.7 Å³; N -1.00 e and 13.7 Å³", "elastic_dipole_eV": {"HSE06": [-0.2, -0.9, 11.4, 0.0, 0.0, -3.3], "DD-r²SCAN": [-0.3, -1.0, 11.8, 0.0, 0.0, -3.5], "r²SCAN": [0.0, -0.7, 11.3, 0.0, 0.0, -3.3]}, "relaxation_volume_Å3": {"HSE06": 3.0, "DD-r²SCAN": 2.9, "r²SCAN": 3.1}, "relaxation_volume_with_the_Fermi_level_at_the_conduction_band_Å3": {"HSE06": 4.3, "DD-r²SCAN": 4.2, "r²SCAN": 4.5}, "slopes_of_the_formation_energy": {"meV_per_%_of_biaxial_strain": {"(0 0 1)": {"HSE06": 110, "DD-r²SCAN": 118, "r²SCAN": 108}, "(0 1 0)": {"HSE06": -120, "DD-r²SCAN": -124, "r²SCAN": -120}, "(1 0 0)": {"HSE06": -107, "DD-r²SCAN": -111, "r²SCAN": -106}}, "meV_per_%_of_strain_under_uniaxial_stress": {"[1 1 0]": {"HSE06": 82, "DD-r²SCAN": 88, "r²SCAN": 82}, "[1 -1 0]": {"HSE06": 1, "DD-r²SCAN": 2, "r²SCAN": 0}, "[1 0 -1], [1 0 1]": {"HSE06": -46, "DD-r²SCAN": -48, "r²SCAN": -46}, "[0 1 -1], [0 1 1]": {"HSE06": -41, "DD-r²SCAN": -43, "r²SCAN": -41}}}}], "levels": [{"transition": "(+3/+2)", "above_the_valence_band_eV": {"HSE06": 1.74, "DD-r²SCAN": 2.08, "r²SCAN": 0.96}, "growth_of_its_distance_from_the_valence_band_meV_per_GPa": {"HSE06": -34, "DD-r²SCAN": -32, "r²SCAN": -32}, "growth_of_its_distance_from_the_conduction_band_meV_per_GPa": {"HSE06": 42, "DD-r²SCAN": 40, "r²SCAN": 40}}, {"transition": "(+2/+1)", "above_the_valence_band_eV": {"HSE06": 2.75, "DD-r²SCAN": 3.29, "r²SCAN": 1.99}, "growth_of_its_distance_from_the_valence_band_meV_per_GPa": {"HSE06": -22, "DD-r²SCAN": -22, "r²SCAN": -22}, "growth_of_its_distance_from_the_conduction_band_meV_per_GPa": {"HSE06": 30, "DD-r²SCAN": 30, "r²SCAN": 30}}], "agreement_of_the_methods": "Each of the defect's volumes and slopes has 3 methods. Of the 31 that aren't close to zero, they agree on every sign, and their range is a median 4% of the largest size. They agree on the order of the charges' volumes.", "series_in_HSE06": {"hydrostatic_pressure": {"volume_change_%": [-1.5, 0.0, 1.5], "pressure_GPa": [2.83, 0.0, -2.64], "band_gap_eV": [5.734, 5.712, 5.69], "charge_+3": {"change_in_formation_energy_meV": [201, 0, -206], "the_same_at_the_conduction_band_meV": [267, 0, -273], "mean_distance_from_N_to_its_1_nearest_N_Å": [1.165, 1.165, 1.165]}, "charge_+2": {"change_in_formation_energy_meV": [112, 0, -113], "the_same_at_the_conduction_band_meV": [155, 0, -158], "mean_distance_from_N_to_its_1_nearest_N_Å": [1.259, 1.259, 1.26]}, "charge_+1": {"change_in_formation_energy_meV": [51, 0, -53], "the_same_at_the_conduction_band_meV": [73, 0, -75], "mean_distance_from_N_to_its_1_nearest_N_Å": [1.361, 1.361, 1.362]}, "(+3/+2)_above_the_valence_band_eV": [1.647, 1.737, 1.83], "(+2/+1)_above_the_valence_band_eV": [2.692, 2.753, 2.813]}, "biaxial_strain_on_(0 0 1)_unless_another_is_named": {"strain_%": [-2.0, -1.0, 0.0, 1.0, 2.0], "stress_GPa": [-6.55, -3.17, 0.0, 2.97, 5.76], "volume_change_per_unit_strain": 1.13, "band_gap_eV": [5.673, 5.697, 5.712, 5.649, 5.582], "rise_of_the_valence_top_beyond_its_mean_slope_meV": [67, 31, 0, 46, 92], "charge_+3": {"plane": ["(0 0 1)", "(0 0 1)", null, "(0 1 0)", "(0 1 0)"], "change_in_formation_energy_meV": [303, 159, 0, -75, -169], "the_same_at_the_conduction_band_meV": [185, 113, 0, -265, -560], "mean_distance_from_N_to_its_1_nearest_N_Å": [1.165, 1.165, 1.165, 1.166, 1.167]}, "charge_+2": {"plane": ["(0 0 1)", "(0 0 1)", null, "(0 1 0)", "(0 1 0)"], "change_in_formation_energy_meV": [67, 36, 0, -59, -123], "the_same_at_the_conduction_band_meV": [-12, 5, 0, -185, -384], "mean_distance_from_N_to_its_1_nearest_N_Å": [1.259, 1.259, 1.259, 1.26, 1.26]}, "charge_+1": {"plane": ["(0 0 1)", "(0 0 1)", null, "(0 1 0)", "(0 1 0)"], "change_in_formation_energy_meV": [-179, -85, 0, -77, -156], "the_same_at_the_conduction_band_meV": [-218, -100, 0, -140, -287], "mean_distance_from_N_to_its_1_nearest_N_Å": [1.361, 1.361, 1.361, 1.362, 1.362]}, "(+3/+2)_above_the_valence_band_eV": [1.501, 1.614, 1.737, 1.753, 1.783], "(+2/+1)_above_the_valence_band_eV": [2.507, 2.632, 2.753, 2.735, 2.72]}, "uniaxial_stress_along_[1 1 0]_unless_another_is_named": {"strain_%": [-1.0, 0.0, 1.0], "stress_GPa": [-2.39, 0.0, 2.29], "volume_change_per_unit_strain": 0.43, "band_gap_eV": [5.704, 5.712, 5.688], "rise_of_the_valence_top_beyond_its_mean_slope_meV": [15, 0, 18], "charge_+3": {"direction": ["[1 1 0]", null, "[1 0 1]"], "change_in_formation_energy_meV": [27, 0, -34], "the_same_at_the_conduction_band_meV": [2, 0, -107], "mean_distance_from_N_to_its_1_nearest_N_Å": [1.166, 1.165, 1.165]}, "charge_+2": {"direction": ["[1 1 0]", null, "[1 0 -1]"], "change_in_formation_energy_meV": [-24, 0, -24], "the_same_at_the_conduction_band_meV": [-40, 0, -73], "mean_distance_from_N_to_its_1_nearest_N_Å": [1.26, 1.259, 1.259]}, "charge_+1": {"direction": ["[1 1 0]", null, "[1 0 -1]"], "change_in_formation_energy_meV": [-71, 0, -32], "the_same_at_the_conduction_band_meV": [-79, 0, -56], "mean_distance_from_N_to_its_1_nearest_N_Å": [1.362, 1.361, 1.361]}, "(+3/+2)_above_the_valence_band_eV": [1.686, 1.737, 1.747], "(+2/+1)_above_the_valence_band_eV": [2.706, 2.753, 2.745]}}, "run_times": ["HSE06 relaxation and search for lower states of the perfect supercell, in the DFT code (160 atoms): 33 s on one H200.", "HSE06 relaxation and search for lower states, in the DFT code, 3 runs (160 atoms): 34 to 39 s each on one H100.", "HSE06 relaxations and searches for lower states under strain of the perfect supercell, in the DFT code, 6 runs (160 atoms): 60 to 115 s each on one H200.", "HSE06 relaxations and searches for lower states under strain, in the DFT code, 3 runs (160 atoms): 189 to 238 s each on one H100.", "DD-r²SCAN relaxation and search for lower states of the perfect supercell, in the DFT code (160 atoms): 51 s on one H200.", "DD-r²SCAN relaxation and search for lower states, in the DFT code, 3 runs (160 atoms): 51 to 72 s each on one H100.", "r²SCAN relaxation and search for lower states of the perfect supercell, in the DFT code (160 atoms): 311 s on 8 vCPUs (AMD EPYC).", "r²SCAN relaxation and search for lower states, in the DFT code, 3 runs (160 atoms): 504 to 616 s each on 8 vCPUs (AMD EPYC 9755)."]}